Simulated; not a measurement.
{"film": "amorphous Ga₂O₃", "defect": "an oxygen vacancy", "series": "Oxygen vacancies in amorphous Ga₂O₃, from site to site", "method": "Plane-wave PAW DFT in our DFT code, at the one k-point (¼, ¼, ¼) and at the film's own fixed lattice. r²SCAN found the structures, with the middle of a smooth cutoff at 330 eV in the searches and then at 540 eV. HSE06, DD-PBE0 and HISS are single points at those structures, at 510 eV. DD-PBE0 has 1/ε∞ = 0.307 of exact exchange, by the film's calculated ε∞, and HISS is a double range-separated hybrid. An even number of electrons was relaxed without spin, and then tested for a lower magnetic state in r²SCAN, but in the hybrids only at saddles with a narrow gap. \"HSE06, relaxed\" is no single point, but has each structure converged again in HSE06. At each charge DFT relaxed starting structures about the site, and for a full shell that stayed there a learned potential proposed more. The lowest form at the site was taken, which needn't be the lowest in the cell. Where hops were searched, it then settled, step by step, into any lower minimum that it reaches with its electrons kept, either over less than 0.2 eV or, if that minimum is no hop away, by a way no higher than its lowest hop. Values are for the settled form unless they say otherwise. A vacancy lies at that O site of the perfect film which is left over when all O are matched to those by the least movement, so it can move while trapped electrons stay on some of the same metals. An ionised one often settles at another site, and its main level then includes that move. Annealing, which wasn't done, would let an ionised one find lower sites and the glass close up further about it, and so raise its levels. A hop moves an O or H by over 1.5 Å to another site, or changes what an H is bonded to. It keeps any trapped electrons at every minimum and saddle on its way, and in r²SCAN has a barrier back of at least 0.15 eV. Its barrier is r²SCAN's highest saddle over the start, with no zero-point energy or correction for images. Where it has several, those within 0.1 eV of that one were tested too, and some lower ones, as where its prefactor is large. Its rate adds the waiting time over any of them that lengthens the wait by a quarter or more in some method. An untested one may still be the slowest. A rate is along that one way, and counts no time in any minimum but the start. A hop's end may fall further. A single hop may be undone, so these aren't the activation energies of diffusion. Climbing-image nudged elastic bands (NEBs) ran towards the likeliest neighbouring minima. A saddle was sought at each hump, and any that converged was relaxed down both sides, until saddles, or NEBs with no hump, joined the two ends, or a few rounds had run. The lowest hops found are given, with each sort of end in turn. Rates are from harmonic transition-state theory with quantum modes and no thermal expansion, times Skodje and Truhlar's tunnelling factor for a parabolic barrier. A prefactor is one saddle's rate divided by exp(−barrier/kT), so it includes the zero-point energy, which the barrier leaves out. Every method's rate has r²SCAN's prefactor, in which any other mode within 15 cm⁻¹ of zero counts as 15. The modes are the whole cell's, at the lower cutoff. Structures and charges are r²SCAN's. In, Ga and Zn count as bonded to O within 2.65, 2.35 and 2.5 Å, and to H within 2.45, 2.2 and 2.25. A bond to O is broken or made if it passes that by 0.15 Å on both sides. Coordinates are in Å from the O, the vacant site, the H or the middle of two H.", "film's_making": "The film is modelled by 8 cubic, periodic and stoichiometric cells of 180 atoms, with no surface and no hydrogen of their own. A learned potential cooled each from a melt, at 10 K/ps from 1,900 to 700 K, at no pressure. r²SCAN relaxed the cells to zero pressure, though a cube keeps a shear stress of about 1 GPa, and aged them: it put a vacancy (neutral, and +2) or a proton at each O, or a hydride beside each metal atom, relaxed, undid that and relaxed again, and kept any form that was over 0.04 eV lower with no O–O or metal–metal bond. A wider search can still find lower ones. A sputtered or ALD film isn't made so, and its structure may differ.", "known_errors": "At 34 sites r²SCAN's search was repeated with twice the effort and another seed. Of their 50 lowest barriers, 37 stayed within 0.05 eV. The rest moved by a median of 24%, and three several-fold, mostly as the defect began in another form. At the full cutoff and with opposite finite differences, 12 hops' r²SCAN prefactors moved by 0.08 of a decade (root mean square; 20%), but the harmonic approximation itself wasn't tested. Converged again in cells eight times as large, in r²SCAN at the lower cutoff, 61 barriers moved by 0.10 eV (root mean square; 12% of their mean), and most where the defect rearranges the film widely. Nine more had saddles whose filled level lay over r²SCAN's conduction edge or within 0.3 eV of it, and at least four of those ionised. Even with their electrons kept at the defect, the nine fell by 25% on average (17% in HSE06 at those structures), and two by over 75%. At the same structures, 31 r²SCAN barriers differed in VASP by 0.05 eV (root mean square; 6%). Against the RPA at the same structures, 36 barriers of defects with H were on average 12% lower in r²SCAN, and 7 to 8% in HSE06 and DD-PBE0, while HISS's scattered by 12%. For 24 of bare vacancies, the root mean square difference was 5% in HSE06 and DD-PBE0, 10% in r²SCAN and 14% in HISS. ", "lab_check": "We found no measured barrier or rate that is known to be this defect's, so these values are unchecked. Models of films' anneals and transistors' drift that were built on like calculations have missed their tests against measurements.", "cell": {"atoms": "Ga72 O108", "side_Å": 12.87, "film's_density_g/cm³": 5.26}, "site": "cell 5, site 136 (Ga3), an O that was chosen at random, apart from its cell's others", "charges": [{"charge": "+2", "start": {"vacant_O_site_in_the_perfect_film,_which_isn't_the_chosen_one": {"its_metals_(and_how_many_O_each_has)": "Ga at 1.85 Å (4 O), Ga at 1.90 Å (4 O), Ga at 2.02 Å (5 O)", "Bader_charge_e": -1.3, "electron's_potential_energy_over_the_mean_at_O_eV": 0.22}}, "search": "20 relaxations at neighbouring places, 32 NEBs and 43 saddles, after pooling with another search in this cell", "hops": [{"hop": "the vacancy moves", "saddles_on_the_way": 3, "at_the_highest": "a rearrangement on the way", "film's_change": {"furthest_move": "O by 2.39 Å", "move_over_0.5_Å": "3 O and 5 Ga", "bonds_broken": "8 Ga–O", "bonds_made": "4 Ga–O"}, "saddle": {"its_unstable_mode_moves_most": "Ga", "moving_O's_metals": "Ga at 1.80 Å (4 O), Ga at 1.97 Å (6 O), Ga at 2.03 Å (5 O)", "atoms_within_3.5_Å_of_the_moving_O_xyz": "O 0.00 0.00 0.00; Ga -0.63 1.60 0.54; Ga 1.04 -1.21 1.16; Ga -0.82 -1.43 -1.17; O -0.39 -2.49 0.32; Ga 0.55 1.12 -2.23; O 0.49 -0.74 -2.44; O -0.17 2.54 -0.98; O 0.08 -0.56 2.69; O 2.32 0.32 1.61; O 2.29 -1.69 -0.28; O -2.50 1.49 0.33; O -2.30 -0.61 -1.82; O 0.44 2.57 1.74; O 2.34 1.47 -1.54; Ga -1.75 -0.86 2.54; O -2.78 -1.37 1.05; Ga 1.98 -1.74 -2.07; Ga 3.24 1.00 0.17", "imaginary_wavenumber_cm⁻¹": 94}, "end": {"metals_about_the_emptied_site": "Ga3"}, "end_over_the_start_eV": {"r²SCAN": 0.87, "HSE06": 0.8, "DD-PBE0": 0.78, "HISS": 0.73, "HSE06, relaxed": 0.83}, "barrier_eV": {"r²SCAN": 1.03, "HSE06": 1.01, "DD-PBE0": 1.02, "HISS": 1.05, "HSE06, relaxed": 1.05}, "barrier's_range_across_methods": {"eV": 0.04, "percent_of_their_mean": 4}, "repeats": [{"method": "Exact exchange with RPA correlation in our DFT code, on r²SCAN's orbitals, with a screening cutoff of 200 eV and at the same k-point and structures. The program warns of so coarse a mesh, but in one InGaZnO₄ cell a 2×2×2 one moved a level and two barriers by under 0.01 eV (about 1% of a barrier).", "barrier_eV": 1.06}, {"method": "r²SCAN in VASP 6.6.1, with its usual PAW potentials (In_d, Ga_d, Zn, O and H), at 600 eV and at the same k-point and structures. Where a filled level lies within 0.5 eV of the conduction edge, the lower of a singlet and a triplet is taken. A charged cell's PBEsol start warns of BRMIX, as it begins from neutral atoms.", "barrier_eV": 1.1}], "zero-point_change_eV": 0.02, "rates": {"100 °C": {"prefactor_THz": 0.32, "log10_of_the_rate_per_second": {"r²SCAN": -2.4, "HSE06": -2.1, "DD-PBE0": -2.2, "HISS": -2.6, "HSE06, relaxed": -2.7}, "range_in_decades": 0.6}, "250 °C": {"prefactor_THz": 0.36, "log10_of_the_rate_per_second": {"r²SCAN": 1.7, "HSE06": 1.9, "DD-PBE0": 1.8, "HISS": 1.5, "HSE06, relaxed": 1.4}, "range_in_decades": 0.4}, "400 °C": {"prefactor_THz": 0.38, "log10_of_the_rate_per_second": {"r²SCAN": 3.9, "HSE06": 4.1, "DD-PBE0": 4.0, "HISS": 3.7, "HSE06, relaxed": 3.7}, "range_in_decades": 0.3}}}, {"hop": "the vacancy moves", "saddles_on_the_way": 2, "at_the_highest": "a rearrangement on the way", "film's_change": {"furthest_move": "O by 2.30 Å", "move_over_0.5_Å": "3 O and 2 Ga", "bonds_broken": "7 Ga–O", "bonds_made": "5 Ga–O"}, "saddle": {"its_unstable_mode_moves_most": "Ga", "moving_O's_metals": "Ga at 1.85 Å (4 O), Ga at 1.93 Å (4 O), Ga at 2.20 Å (6 O)", "atoms_within_3.5_Å_of_the_moving_O_xyz": "O 0.00 0.00 0.00; Ga 1.77 0.54 0.10; Ga 0.13 -1.87 0.49; Ga -1.29 -0.63 -1.67; O 1.76 -0.18 1.96; O -0.79 -2.34 -1.08; Ga -0.67 2.35 1.47; O 0.29 -0.31 -2.88; O 2.67 -0.59 -1.08; O -2.25 1.09 -1.64; O -2.88 -0.98 -0.37; O -1.07 1.12 2.69; O -1.15 -2.48 1.64; O 1.45 -3.02 0.01; O 2.57 2.14 -0.30; Ga 1.95 -1.04 -2.71", "imaginary_wavenumber_cm⁻¹": 82}, "end": {"metals_about_the_emptied_site": "Ga3"}, "end_over_the_start_eV": {"r²SCAN": 0.96, "HSE06": 0.86, "DD-PBE0": 0.76, "HISS": 0.6, "HSE06, relaxed": 0.88}, "barrier_eV": {"r²SCAN": 1.66, "HSE06": 1.66, "DD-PBE0": 1.68, "HISS": 1.68, "HSE06, relaxed": 1.71}, "barrier's_range_across_methods": {"eV": 0.05, "percent_of_their_mean": 3}, "zero-point_change_eV": 0.01, "rates": {"100 °C": {"prefactor_THz": 1.3, "log10_of_the_rate_per_second": {"r²SCAN": -10.3, "HSE06": -10.4, "DD-PBE0": -10.5, "HISS": -10.6, "HSE06, relaxed": -11.0}, "range_in_decades": 0.7}, "250 °C": {"prefactor_THz": 1.5, "log10_of_the_rate_per_second": {"r²SCAN": -3.8, "HSE06": -3.9, "DD-PBE0": -4.0, "HISS": -4.0, "HSE06, relaxed": -4.3}, "range_in_decades": 0.5}, "400 °C": {"prefactor_THz": 1.6, "log10_of_the_rate_per_second": {"r²SCAN": -0.2, "HSE06": -0.3, "DD-PBE0": -0.3, "HISS": -0.4, "HSE06, relaxed": -0.6}, "range_in_decades": 0.4}}}, {"hop": "the vacancy moves", "saddles_on_the_way": 4, "film's_change": {"furthest_move": "O by 3.00 Å", "move_over_0.5_Å": "5 O and 4 Ga", "bonds_broken": "7 Ga–O", "bonds_made": "4 Ga–O"}, "saddle": {"its_unstable_mode_moves_most": "O", "moving_O's_metals": "Ga at 1.78 Å (4 O), Ga at 1.80 Å (4 O)", "atoms_within_3.5_Å_of_the_moving_O_xyz": "O 0.00 0.00 0.00; Ga 0.98 -0.15 -1.48; Ga -0.50 -0.71 1.57; O -2.33 -0.94 1.12; O -0.09 0.56 -2.84; O 2.65 0.60 -1.13; Ga 0.21 2.92 0.32; O 0.33 0.07 2.96; O -1.95 -1.52 -1.83; Ga -3.15 -1.07 -0.51; O 1.42 -1.61 -2.62; O 0.04 -2.35 2.45; O 1.36 2.98 -1.10", "imaginary_wavenumber_cm⁻¹": 59}, "end": {"metals_about_the_emptied_site": "Ga3"}, "end_over_the_start_eV": {"r²SCAN": 1.89, "HSE06": 1.76, "DD-PBE0": 1.66, "HISS": 1.49, "HSE06, relaxed": 1.79}, "barrier_eV": {"r²SCAN": 2.6, "HSE06": 2.44, "DD-PBE0": 2.35, "HISS": 2.19, "HSE06, relaxed": 2.48}, "barrier's_range_across_methods": {"eV": 0.41, "percent_of_their_mean": 17}, "zero-point_change_eV": 0.12, "rates": {"100 °C": {"prefactor_THz": 0.32, "log10_of_the_rate_per_second": {"r²SCAN": -23.5, "HSE06": -21.5, "DD-PBE0": -20.2, "HISS": -18.1, "HSE06, relaxed": -22.0}, "range_in_decades": 5.5}, "250 °C": {"prefactor_THz": 0.66, "log10_of_the_rate_per_second": {"r²SCAN": -13.2, "HSE06": -11.7, "DD-PBE0": -10.8, "HISS": -9.3, "HSE06, relaxed": -12.1}, "range_in_decades": 3.9}, "400 °C": {"prefactor_THz": 0.91, "log10_of_the_rate_per_second": {"r²SCAN": -7.5, "HSE06": -6.3, "DD-PBE0": -5.6, "HISS": -4.4, "HSE06, relaxed": -6.6}, "range_in_decades": 3.0}}}, {"hop": "the vacancy moves", "saddles_on_the_way": 4, "at_the_highest": "a rearrangement on the way", "film's_change": {"furthest_move": "O by 3.11 Å", "move_over_0.5_Å": "2 O and 4 Ga", "bonds_broken": "6 Ga–O", "bonds_made": "5 Ga–O"}, "saddle": {"its_unstable_mode_moves_most": "Ga", "moving_O's_metals": "Ga at 1.88 Å (4 O), Ga at 1.90 Å (5 O), Ga at 1.98 Å (5 O)", "atoms_within_3.5_Å_of_the_moving_O_xyz": "O 0.00 0.00 0.00; Ga 1.63 0.51 0.78; Ga 0.50 -1.83 0.10; Ga -1.00 1.12 1.29; O 1.63 -1.18 1.55; O 0.82 1.92 1.61; O -1.90 1.82 -0.23; O -1.51 -2.16 -0.10; O 1.92 -1.46 -1.25; O -0.04 1.21 -2.54; Ga -0.98 -0.30 -2.64; O -1.70 -0.31 2.33; Ga -0.70 2.56 -1.44; O 3.09 0.97 -0.21; Ga -2.41 -1.79 1.49; O -2.69 -0.44 -2.18", "imaginary_wavenumber_cm⁻¹": 87}, "end": {"metals_about_the_emptied_site": "Ga3"}, "end_over_the_start_eV": {"r²SCAN": 2.2, "HSE06": 2.14, "DD-PBE0": 2.09, "HISS": 2.03, "HSE06, relaxed": 2.18}, "barrier_eV": {"r²SCAN": 2.65, "HSE06": 2.62, "DD-PBE0": 2.61, "HISS": 2.63, "HSE06, relaxed": 2.67}, "barrier's_range_across_methods": {"eV": 0.06, "percent_of_their_mean": 2}, "zero-point_change_eV": 0.03, "rates": {"100 °C": {"prefactor_THz": 6.1, "log10_of_the_rate_per_second": {"r²SCAN": -23.1, "HSE06": -22.6, "DD-PBE0": -22.4, "HISS": -22.7, "HSE06, relaxed": -23.2}, "range_in_decades": 0.8}, "250 °C": {"prefactor_THz": 8.2, "log10_of_the_rate_per_second": {"r²SCAN": -12.7, "HSE06": -12.3, "DD-PBE0": -12.2, "HISS": -12.4, "HSE06, relaxed": -12.8}, "range_in_decades": 0.6}, "400 °C": {"prefactor_THz": 9.3, "log10_of_the_rate_per_second": {"r²SCAN": -6.9, "HSE06": -6.7, "DD-PBE0": -6.6, "HISS": -6.7, "HSE06, relaxed": -7.0}, "range_in_decades": 0.4}}}]}, {"charge": "0", "start": {"vacant_O_site_in_the_perfect_film": {"its_metals_(and_how_many_O_each_has)": "Ga at 1.83 Å (4 O), Ga at 1.91 Å (5 O), Ga at 1.92 Å (5 O)", "Bader_charge_e": -1.31, "electron's_potential_energy_over_the_mean_at_O_eV": -0.3}, "trapped_electrons": {"of_the_highest_filled_level": "Ga with 3 O has 24% (and gains 0.68 e), Ga with 4 O has 20% (and gains 0.52 e)", "closest_of_those_metals": "Ga–Ga at 2.52 Å, against 3.13 in the perfect film"}}, "search": "13 relaxations at neighbouring places, 29 NEBs and 31 saddles", "ionising": "It can give electrons to the conduction band. In r²SCAN the lowest such way found has its top 1.09 eV over the start. That is only an upper bound, and has no rate, since the band lies well over its true edge at this k-point. That way is lower than any hop that was found at this charge, so in r²SCAN it would probably ionise first.", "hops": [{"hop": "the vacancy moves", "saddles_on_the_way": 2, "film's_change": {"furthest_move": "O by 3.17 Å", "move_over_0.5_Å": "2 O and 3 Ga", "bonds_broken": "5 Ga–O", "bonds_made": "4 Ga–O"}, "saddle": {"its_unstable_mode_moves_most": "O", "moving_O's_metals": "Ga at 1.87 Å (4 O), Ga at 1.87 Å (4 O), Ga at 2.22 Å (4 O)", "atoms_within_3.5_Å_of_the_moving_O_xyz": "O 0.00 0.00 0.00; Ga -0.32 1.34 -1.26; Ga 0.61 -1.60 -0.75; Ga 1.92 0.30 1.08; O 2.28 -1.19 0.00; O -1.77 2.14 -0.50; O 1.44 1.75 -1.78; Ga -2.44 -1.35 -0.97; O 1.26 -1.28 -2.53; O -3.34 -0.26 0.38; O -0.89 1.14 -3.05; O 0.23 -3.40 -0.43; O -0.40 -2.08 2.70; Ga -3.04 1.47 0.68; Ga 2.21 0.29 -2.66", "imaginary_wavenumber_cm⁻¹": 315}, "end": {"trapped_electrons": {"of_the_highest_filled_level": "Ga with 3 O has 48% (and gains 1.09 e)"}, "metals_about_the_emptied_site": "Ga3"}, "end_over_the_start_eV": {"r²SCAN": -0.51, "HSE06": -0.48, "DD-PBE0": -0.49, "HISS": -0.52, "HSE06, relaxed": -0.46}, "barrier_eV": {"r²SCAN": 1.57, "HSE06": 1.82, "DD-PBE0": 1.97, "HISS": 2.15, "HSE06, relaxed": 1.84}, "barrier's_range_across_methods": {"eV": 0.58, "percent_of_their_mean": 31}, "repeats": [{"method": "Exact exchange with RPA correlation in our DFT code, on r²SCAN's orbitals, with a screening cutoff of 200 eV and at the same k-point and structures. The program warns of so coarse a mesh, but in one InGaZnO₄ cell a 2×2×2 one moved a level and two barriers by under 0.01 eV (about 1% of a barrier).", "barrier_eV": 1.9}, {"method": "r²SCAN in VASP 6.6.1, with its usual PAW potentials (In_d, Ga_d, Zn, O and H), at 600 eV and at the same k-point and structures. Where a filled level lies within 0.5 eV of the conduction edge, the lower of a singlet and a triplet is taken. A charged cell's PBEsol start warns of BRMIX, as it begins from neutral atoms.", "barrier_eV": 1.54}], "zero-point_change_eV": -0.03, "rates": {"100 °C": {"prefactor_THz": 3.3, "log10_of_the_rate_per_second": {"HSE06": -12.0, "DD-PBE0": -14.0, "HISS": -16.5, "HSE06, relaxed": -12.4}, "range_in_decades": 4.5}, "250 °C": {"prefactor_THz": 2.7, "log10_of_the_rate_per_second": {"HSE06": -5.1, "DD-PBE0": -6.5, "HISS": -8.3, "HSE06, relaxed": -5.3}, "range_in_decades": 3.2}, "400 °C": {"prefactor_THz": 2.5, "log10_of_the_rate_per_second": {"HSE06": -1.2, "DD-PBE0": -2.3, "HISS": -3.7, "HSE06, relaxed": -1.4}, "range_in_decades": 2.5}}, "notes": ["At the saddle, in r²SCAN, the highest filled level lies over the conduction edge or within 0.3 eV of it, so in a larger cell the band may take its electrons.", "At the saddle, in HSE06, DD-PBE0 and HISS, two electrons are unpaired, though the structure was found without spin."]}]}], "note_on_the_runs": "A run of rough relaxations has up to four, with the time of all and the steps of the longest.", "run_times": ["rough r²SCAN relaxations of a search, in our DFT code, 11 runs (179 atoms): 59 to 625 s each on 8 vCPUs (AMD EPYC, Intel Xeon).", "rough r²SCAN bands, with their saddles and descents, in our DFT code, 61 runs (179 atoms): 240 to 1,870 s each on 8 vCPUs (AMD EPYC, Intel Xeon).", "a rough r²SCAN saddle and its descents, in our DFT code, 2 runs (179 atoms): 269 to 384 s each on 4 vCPUs (AMD EPYC, Intel Xeon).", "r²SCAN saddle search and single point, in our DFT code, 6 runs (179 atoms): 197 to 1,095 s each on 8 vCPUs (AMD EPYC).", "single points in HSE06, DD-PBE0, HISS, with the search for lower states, in our DFT code, 2 runs (179 atoms): 36 s each on one H100.", "HSE06 saddle search and single point, in our DFT code (179 atoms): 34 s on one H100.", "r²SCAN relaxation and single point, in our DFT code, 5 runs (179 atoms): 157 to 278 s each on 8 vCPUs (AMD EPYC).", "HSE06 relaxation and single point, in our DFT code (179 atoms): 21 s on one H100.", "the whole cell's rough r²SCAN force constants, by finite differences, in our DFT code, 6 runs (179 atoms): 159 to 210 s each on one H200.", "the whole cell's rough r²SCAN force constants, by finite differences, in our DFT code, 3 runs (179 atoms): 180 to 187 s each on one H100.", "single points in HSE06, DD-PBE0, HISS, with the search for lower states, in our DFT code, 8 runs (179 atoms): 34 to 194 s each on one H200.", "HSE06 saddle search and single point, in our DFT code, 4 runs (179 atoms): 24 to 27 s each on one H200.", "HSE06 relaxation and single point, in our DFT code, 4 runs (179 atoms): 19 to 22 s each on one H200.", "single point with r²SCAN, then the RPA, in our DFT code, 3 runs (179 atoms): 81 to 85 s each on one H200.", "single point with r²SCAN, then the RPA, in our DFT code (179 atoms): 88 s on one H100.", "single points in r²SCAN, HSE06, DD-PBE0, HISS, with the search for lower states, in our DFT code, 3 runs (179 atoms): 41 to 50 s each on one H100."]}